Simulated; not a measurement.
{"title": "Ordered monolayers of R–COOH (R = benzyl) on bare Au(111)", "method": "Plane-wave PAW DFT in VASP 6.6.1, at 0 K with no vibrations. rev-vdW-DF2 relaxed the structures, and r²SCAN+rVV10, optB88-vdW and BEEF-vdW are single points on those. The three vdW-DFs use VASP's recommended PAW datasets at 500 eV, and r²SCAN+rVV10 harder ones at 600 eV. The single points have real-space projectors, a dipole correction and on a metal a finer mesh of k-points than the relaxations. Smearing is Gaussian, of 0.15 eV on a metal and otherwise 0.03, and energies are extrapolated to none. At each density, rigid molecules with extended chains were packed from random starts, the learned potential PET-MAD-S with D3 relaxed and varied the best of those, and DFT relaxed the lowest few. The free molecule is the lowest of up to four conformers, with its chain extended.", "known_errors": "This kind of calculation missed our marks against measured monolayers, each of which was compared at its measured density, or else at the one with the lowest energy per molecule. For 33 layers the change of work function was off by 0.5 to 0.6 eV (69 to 87%, by the functional), mostly too negative, which is about as poor as guessing one value. Only 8 of those were measured from a clean face, and there rev-vdW-DF2 was off by 0.4 eV (56%). The tilts of 22 were off by 23° (109%), mostly too large. The thicknesses of 13 were off by 18%, and the densities of 18 by 19%, both mostly too small. The energies are unchecked. A second, harder search of 55 random layers found a packing over 0.1 eV lower for 3 of them, by up to 0.3 eV (16%). It moved their changes of work function, which depend strongly on the packing, by about 0.14 eV (12%) on average, and by up to 1.6 eV. Finer k-points moved 16 layers' energies by at most 0.02 eV (0.3% on average). The layer is a perfect crystal with at most three molecules in its cell, on a flat face. So small a cell can space the heads unevenly, which overstates a layer's crowding. A real layer has disordered chains, domains and pinholes, and may rebuild the face, as thiolates do on Cu, Ag and Au by binding adatoms. The search started from the stated form of the head, with acidic protons free to move, so another form may be lower. No barrier to forming the layer, or to its falling apart, was calculated. The energies leave out the entropy that a gas loses on binding, and any solvent, so they don't by themselves say which density forms. ", "face": {"name": "bare Au(111)", "made": "The slab was cut from the bulk crystal, with 4 atomic layers. The lowest 2 are held at the bulk's places. It keeps the lattice constants of r²SCAN+rVV10, and was relaxed again in each layer's own cell.", "caveat": "The slab lacks the real face's herringbone reconstruction."}, "molecule": {"formula": "C₈H₈O₂", "smiles": "OC(=O)Cc1ccccc1", "R": "benzyl"}, "equation": "R–COOH → RCOO* + ½ H₂", "notation": "* marks what is on the face, and a negative energy is downhill from the clean face and the gas. A tilt is from the face's normal, and the thickness runs from the clean face's highest atom to each molecule's highest, both other than H, and is averaged over the cell's molecules. The change of work function is that of the vacuum level over the face, against that under the slab.", "layers": [{"molecules_per_nm²": 4.58, "area_per_molecule_Å²": 21.8, "molecules_in_the_cell": 2, "k_points": "5×8", "energy_of_the_equation_per_molecule_eV": {"rev-vdW-DF2": -0.11, "r²SCAN+rVV10": -0.22, "optB88-vdW": -0.35, "BEEF-vdW": 0.32}, "energy_per_area_in_rev-vdW-DF2_eV_per_nm²": -0.5, "change_of_work_function_eV": {"rev-vdW-DF2": -0.64, "r²SCAN+rVV10": -0.48, "optB88-vdW": -0.55, "BEEF-vdW": -0.36}, "work_function_of_the_clean_slab_eV": {"rev-vdW-DF2": 5.48, "r²SCAN+rVV10": 5.29, "optB88-vdW": 5.5, "BEEF-vdW": 5.38}, "tilt_of_each_tail_degrees": [38, 38], "thickness_Å": 7.5, "each_molecule's_bonds_to_the_face_Å": ["O–Au 2.22, O–Au 2.27", "O–Au 2.22, O–Au 2.28"], "packings_relaxed_with_the_potential": 80, "DFT's_other_packings_above_it_eV_per_molecule": [0.02]}, {"molecules_per_nm²": 3.92, "area_per_molecule_Å²": 25.5, "molecules_in_the_cell": 2, "k_points": "6×6", "energy_of_the_equation_per_molecule_eV": {"rev-vdW-DF2": -0.19, "r²SCAN+rVV10": -0.34, "optB88-vdW": -0.42, "BEEF-vdW": 0.37}, "energy_per_area_in_rev-vdW-DF2_eV_per_nm²": -0.8, "change_of_work_function_eV": {"rev-vdW-DF2": -0.64, "r²SCAN+rVV10": -0.51, "optB88-vdW": -0.6, "BEEF-vdW": -0.4}, "work_function_of_the_clean_slab_eV": {"rev-vdW-DF2": 5.5, "r²SCAN+rVV10": 5.3, "optB88-vdW": 5.51, "BEEF-vdW": 5.39}, "tilt_of_each_tail_degrees": [71, 65], "thickness_Å": 6.7, "each_molecule's_bonds_to_the_face_Å": ["O–Au 2.25, O–Au 2.26", "O–Au 2.18, O–Au 2.25"], "packings_relaxed_with_the_potential": 80, "DFT's_other_packings_above_it_eV_per_molecule": [0.06, 0.1]}, {"molecules_per_nm²": 3.43, "area_per_molecule_Å²": 29.1, "molecules_in_the_cell": 1, "k_points": "7×8", "energy_of_the_equation_per_molecule_eV": {"rev-vdW-DF2": -0.25, "r²SCAN+rVV10": -0.36, "optB88-vdW": -0.48, "BEEF-vdW": 0.15}, "energy_per_area_in_rev-vdW-DF2_eV_per_nm²": -0.9, "change_of_work_function_eV": {"rev-vdW-DF2": -0.67, "r²SCAN+rVV10": -0.56, "optB88-vdW": -0.59, "BEEF-vdW": -0.45}, "work_function_of_the_clean_slab_eV": {"rev-vdW-DF2": 5.46, "r²SCAN+rVV10": 5.26, "optB88-vdW": 5.47, "BEEF-vdW": 5.35}, "tilt_of_each_tail_degrees": [72], "thickness_Å": 6.4, "each_molecule's_bonds_to_the_face_Å": ["O–Au 2.24, O–Au 2.24"], "packings_relaxed_with_the_potential": 72, "DFT's_other_packings_above_it_eV_per_molecule": [0.04]}], "between_the_densities": {"molecules_per_nm²_with_the_lowest_energy_per_molecule": {"rev-vdW-DF2": 3.43, "r²SCAN+rVV10": 3.43, "optB88-vdW": 3.43, "BEEF-vdW": 3.43}, "one_density_is_within_0.05_eV_of_the_lowest_in_every_method": true, "energy_of_each_added_molecule_eV": {"from 3.43 to 3.92 per nm²": {"rev-vdW-DF2": 0.2, "r²SCAN+rVV10": -0.1, "optB88-vdW": 0.0, "BEEF-vdW": 1.9}, "from 3.92 to 4.58 per nm²": {"rev-vdW-DF2": 0.4, "r²SCAN+rVV10": 0.5, "optB88-vdW": 0.1, "BEEF-vdW": 0.0}}, "note": "An added molecule's energy is a small difference between two layers, which magnifies their errors several times."}, "structure_of_one_layer": {"molecules_per_nm²": 3.92, "cell_Å": [[-7.248, 2.511, 0.0], [-5.799, -5.022, 0.0], [0.0, 0.0, 36.0]], "atoms_Å": ["Au -5.80 -3.35 1.00 held", "Au -11.60 -1.67 3.37 held", "Au -10.13 -2.55 5.74", "Au -8.67 -3.41 8.14", "Au -4.35 -0.84 1.00 held", "Au -2.90 -1.67 3.37 held", "Au -8.68 -0.01 5.75", "Au -7.20 -0.92 8.13", "Au -10.15 -0.84 1.00 held", "Au -8.70 -1.67 3.37 held", "Au -7.25 -2.57 5.76", "Au -5.72 -3.42 8.09", "Au -1.45 -0.84 1.00 held", "Au -7.25 0.84 3.37 held", "Au -5.78 -0.04 5.74", "Au -4.31 -0.95 8.12", "Au -7.25 -0.84 1.00 held", "Au -5.80 -1.67 3.37 held", "Au -4.35 -2.56 5.73", "Au -10.09 -0.89 8.11", "Au -5.80 1.67 1.00 held", "Au -4.35 0.84 3.37 held", "Au -2.86 -0.04 5.77", "Au -1.41 -0.94 8.19", "Au -8.70 -3.35 1.00 held", "Au -7.25 -4.18 3.37 held", "Au -5.76 -5.08 5.78", "Au -5.73 1.54 8.14", "O -11.29 -3.50 10.38", "C -10.15 -3.36 10.94", "O -9.01 -3.30 10.37", "C -10.16 -3.22 12.45", "C -10.39 -1.79 12.90", "C -10.46 -0.71 12.01", "C -10.68 0.59 12.47", "C -10.82 0.83 13.84", "C -10.74 -0.24 14.74", "C -10.54 -1.53 14.27", "H -9.20 -3.57 12.85", "H -10.95 -3.87 12.85", "H -10.35 -0.88 10.93", "H -10.74 1.40 11.74", "H -11.01 1.84 14.20", "H -10.85 -0.06 15.81", "H -10.48 -2.37 14.98", "O -7.07 -5.53 10.40", "C -6.52 -4.49 10.88", "O -5.87 -3.59 10.26", "C -6.57 -4.33 12.39", "C -6.79 -2.93 12.96", "C -6.94 -1.77 12.20", "C -7.16 -0.53 12.81", "C -7.21 -0.44 14.20", "C -7.08 -1.59 14.98", "C -6.88 -2.83 14.36", "H -5.59 -4.69 12.76", "H -7.32 -5.03 12.79", "H -6.90 -1.82 11.11", "H -7.30 0.35 12.18", "H -7.40 0.53 14.68", "H -7.13 -1.54 16.07", "H -6.77 -3.73 14.97"]}, "run_times": ["rev-vdW-DF2 relaxation of a molecule in VASP, with the learned potential PET-MAD-S choosing the steps, 2 runs (18 atoms): 328 to 359 s each on 32 vCPUs (AMD EPYC).", "single points of a molecule in VASP, in rev-vdW-DF2, optB88-vdW, BEEF-vdW (18 atoms): 261 s on 32 vCPUs (Intel Xeon).", "single points of a molecule in VASP, in r²SCAN+rVV10 (18 atoms): 386 s on 32 vCPUs (AMD EPYC).", "rev-vdW-DF2 relaxation of a molecule in VASP, with the learned potential PET-MAD-S choosing the steps (2 atoms): 160 s on 8 vCPUs (AMD EPYC).", "single points of a molecule in VASP, in rev-vdW-DF2, optB88-vdW, BEEF-vdW (2 atoms): 206 s on 8 vCPUs (AMD EPYC).", "single points of a molecule in VASP, in r²SCAN+rVV10 (2 atoms): 183 s on 8 vCPUs (AMD EPYC).", "search over packings with the learned potential PET-MAD-S and D3, 2 runs (58 to 62 atoms): 280 to 445 s each on 32 vCPUs (AMD EPYC, Intel Xeon).", "rev-vdW-DF2 relaxation in VASP, with the learned potential PET-MAD-S choosing the steps, 6 runs (58 to 62 atoms): 515 to 1,803 s each on 32 vCPUs (AMD EPYC, Intel Xeon).", "rev-vdW-DF2 relaxation in VASP, with the learned potential PET-MAD-S choosing the steps, 12 runs (16 to 33 atoms): 346 to 1,427 s each on 16 vCPUs (AMD EPYC).", "single points in VASP, in rev-vdW-DF2, optB88-vdW, BEEF-vdW, 4 runs (58 to 62 atoms): 1,261 to 1,880 s each on 32 vCPUs (AMD EPYC, Intel Xeon).", "single points in VASP, in rev-vdW-DF2, optB88-vdW, BEEF-vdW, 8 runs (16 to 33 atoms): 1,327 to 3,754 s each on 16 vCPUs (AMD EPYC).", "single points in VASP, in r²SCAN+rVV10, 6 runs (16 to 62 atoms): 1,106 to 5,290 s each on 32 vCPUs (AMD EPYC, Intel Xeon).", "single points in VASP, in rev-vdW-DF2, with spin, 2 runs (58 to 62 atoms): 759 to 898 s each on 32 vCPUs (AMD EPYC).", "search over packings with the learned potential PET-MAD-S and D3 (33 atoms): 155 s on 16 vCPUs (Intel Xeon).", "single points in VASP, in rev-vdW-DF2, with spin (33 atoms): 551 s on 16 vCPUs (AMD EPYC)."]}